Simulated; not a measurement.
{"formula": "WMo11", "space_group": "Immm", "property": "Bader charges", "method": {"name": "r²SCAN, with Bader's analysis of the density", "program": "our DFT code", "known_error": "In our tests on over 100 crystals, our DFT code's and VASP's mean charges of an element differed by 0.01 e in the median, and by about 0.3 e at most, in perchlorates, where our DFT code's match a calculation with all the electrons."}, "notes": ["A Bader charge is not an oxidation state: in a salt it's usually smaller, and in an alloy it also counts how the atoms share the space.", "Our own script averages the atoms' charges, and gives any maximum of the density on a bond between two like atoms of a non-metal or metalloid to those atoms.", "Electrons between the atoms, as in an electride, count as an atom's unless the density has a maximum there.", "The values leave out spin–orbit coupling."], "values": {"mean_charges_e": {"W": -0.18, "Mo": 0.02}, "mean_basin_volumes_Å3": {"W": 16.9, "Mo": 15.5}}, "structure": {"cell": {"a": 4.458, "b": 6.3, "c": 13.375}, "sites": [["W", "2a", 0, 0, 0], ["Mo", "2d", 0.5, 0, 0.5], ["Mo", "4h", 0, 0.2497, 0.5], ["Mo", "4i", 0, 0, 0.3331], ["Mo", "4j", 0.5, 0, 0.1664], ["Mo", "8l", 0, 0.2501, 0.1667]], "relaxed_in": "r²SCAN", "starting_structure": "a guess, made by putting other elements into another crystal's structure, and relaxing or resizing it with learned potentials"}, "ground_state": {"method": "r²SCAN", "program": "our DFT code", "energy_above_hull_meV_per_atom": 1, "magnetic_order": "none"}, "run_times": {"this_property": ["Our DFT code, r²SCAN single point with Bader charges (12 atoms, 480 k-points): 22 s on 16 vCPUs (AMD EPYC)."]}}